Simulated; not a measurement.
{"material": "P6₃/mmc BN(0001) on F-43m AlSb(110)", "family": "junctions of semiconductors and insulators", "design": {"substrate": "AlSb", "film": "BN", "fit": 1}, "method": "One abrupt interface between two stoichiometric slabs in vacuum, at 0 K, with the film strained to the substrate. Indices are on the axes of each space group's standard setting. Each crystal was relaxed beforehand in r²SCAN+rVV10 in VASP. The learned potential PET-MAD ranked its faces and endings, and with D3 chose the arrangement, and but for magnetic metals and some other magnets set the film's thinning and inner displacements and each slab's far face, which DFT holds as they are. r²SCAN+rVV10 in our DFT code (PAW, 480 eV, dipole correction) relaxed up to 6 Å on each side of the interface, and the same atoms of each slab alone, for up to three pairs of endings. The values are those of the pair with the highest work of separation less the cost of its two cuts, which is the potential's less what the bare slabs gain in DFT. Band edges are those of the unstrained bulk crystals in HSE06, plus any spin–orbit shift from r²SCAN in VASP, lined up by the atoms' potentials in each slab's middle, and followed to the interface along any field there.", "check_against_measurements": {"summary": "The valence offsets were compared with published measurements on 103 pairs, whatever face was measured, and the conduction offsets on 40, many of them derived from measured gaps. They were 0.91 and 0.93 eV off (root mean square). Half of the valence offsets were within 0.38 eV, but 19 missed by over 1 eV, and the worst by 3.9 eV. Sorted afterwards, those with a face that is said to be made neutral by a partly filled plane, or with a warning of a field, did no better than predicting no change, and those with a gap of over 6 eV were about 1.2 eV off. The work and the dipole are unchecked. About a fifth of the library was added after this comparison: most of its magnets, ordered alloys and semimetals, every crystal of over 24 atoms, and those with Pr, Nd or a noble gas.", "properties": {"valence offset": {"bar": "missed, with a mean error in a change of 0.92 eV, against a bar of 0.35 and 1.76 for predicting no change", "least_change_taken_as_resolved": "0.95 eV"}, "conduction offset": {"bar": "missed, with a mean error in a change of 0.70 eV, against a bar of 0.35 and 1.42 for predicting no change", "least_change_taken_as_resolved": "0.95 eV"}}}, "known_limit": "Our DFT code often warns that a k-mesh, which is shifted off Γ, lacks the crystal's symmetry. For 107 bulk crystals with that warning, the HSE06 gaps were within 0.1 eV of VASP's. Its effect on the slabs is untested.", "warnings": ["Nothing tests how far the two crystals would react in time, or whether this interface could be grown. Other faces, endings or oxygen contents can give very different values."], "substrate": {"formula": "AlSb", "space_group": "F-43m", "lattice_lengths_A": [6.165, 6.165, 6.165], "face": "(110)", "cells_in_the_ending": 1, "outer_planes_before_relaxing": "AlSb, AlSb at 2.2 Å", "on_the_relaxed_bare_face": "each element's outermost atom lies at a depth of 0.0 Å for Sb and 0.8 Å for Al", "hse06_gap_eV": 1.55, "r2scan_rvv10_gap_without_spin_orbit_coupling_eV": 1.45, "spin_orbit_coupling_included": true, "bare_ionisation_energy_eV": 5.07, "bare_electron_affinity_eV": 3.52}, "film": {"formula": "BN", "space_group": "P6_3/mmc", "lattice_lengths_A": [2.502, 2.502, 6.471], "face": "(0001)", "cells_in_the_ending": 1, "outer_planes_before_relaxing": "BN, BN at 3.2 Å", "on_the_relaxed_bare_face": "each element's outermost atom lies at a depth of 0.0 Å for B and 0.0 Å for N", "note": "The lattice lengths are the unstrained crystal's, and the bare levels the strained film's.", "hse06_gap_eV": 5.52, "r2scan_rvv10_gap_without_spin_orbit_coupling_eV": 4.72, "spin_orbit_coupling_included": false, "bare_ionisation_energy_eV": 6.56, "bare_electron_affinity_eV": 1.04}, "fit": "10 cells of BN(0001) on 2 of AlSb(110), with [1-100] along [1-10], in 53.8 Å² and 164 atoms; the film is strained by +0.6% and −1.5% in the plane and +0.2% along its normal", "values": {"valence_offset_eV": -1.72, "conduction_offset_eV": 2.25, "work_of_separation_J_per_m2": 0.22, "shortest_distance_across_A": 3.59, "interface_dipole_eV": -0.23, "alignment": "straddling (type I), with the lower conduction edge in AlSb and the higher valence edge in AlSb"}, "standard_errors": {}, "definitions": {"valence_offset_eV": "The film's valence edge less the substrate's.", "conduction_offset_eV": "The film's conduction edge less the substrate's.", "work_of_separation_J_per_m2": "The energy to part the interface into two relaxed slabs, with the film still strained.", "shortest_distance_across_A": "The shortest distance between an atom of the substrate and one of the film.", "interface_dipole_eV": "How far joining raises the film's levels against the substrate's, from where a common vacuum level puts them."}, "search": ["the learned potential PET-MAD, with D3's dispersion, relaxed 32 placings, and has a work of separation of 0.22 J/m² for this one", "AlSb ends, before relaxing and in one cell of its face, in AlSb, AlSb at 2.2 Å", "BN ends, before relaxing and in one cell of its face, in BN, BN at 3.2 Å"], "other_endings": [], "bonding": "shortest distance across 3.59 Å (N–Sb, the film's atom first); contacts within 1.17 times their covalent radii and 0.7 Å of both atoms' shortest: none", "structure": {"cell_A": [[4.359, 0.0, 0.0], [0.0, 12.33, 0.0], [0.0, 0.0, 56.0]], "symbols": "Al Sb Al Sb Al Sb Al Sb Al Sb Al Sb Al Sb Al Sb Al Sb Al Sb Al Sb Al Sb Al Sb Al Sb Al Sb Al Sb Al Sb Al Sb Al Sb Al Sb Al Sb Al Sb B N B N B N B N B N B N B N B N B N B N B N B N B N B N B N B N B N B N B N B N B N B N B N B N B N B N B N B N B N B N B N B N B N B N B N B N B N B N B N B N B N B N B N B N B N B N B N B N B N B N B N B N B N B N B N B N B N B N B N B N", "substrate_atoms": 44, "positions_from_the_learned_potential_A": [[4.35, 0.49, 7.6], [2.18, 1.73, 6.79], [2.18, 3.06, 9.12], [0.0, 4.61, 9.26], [4.36, 0.02, 11.42], [2.18, 1.57, 11.37], [2.18, 3.08, 13.58], [0.0, 4.62, 13.58], [0.0, 0.0, 15.75], [2.18, 1.54, 15.75], [2.18, 3.08, 17.93], [0.0, 4.62, 17.93], [0.0, 0.0, 20.11], [2.18, 1.54, 20.11], [2.18, 3.08, 22.29], [0.0, 4.62, 22.29], [0.0, 0.02, 24.45], [2.18, 1.56, 24.5], [2.18, 3.04, 26.76], [0.0, 4.59, 26.6], [0.01, 0.46, 28.24], [2.19, 1.69, 29.05], [4.35, 6.65, 7.6], [2.18, 7.9, 6.79], [2.18, 9.22, 9.12], [0.0, 10.77, 9.26], [4.36, 6.19, 11.42], [2.18, 7.74, 11.37], [2.18, 9.25, 13.58], [0.0, 10.79, 13.58], [0.0, 6.17, 15.75], [2.18, 7.71, 15.75], [2.18, 9.25, 17.93], [0.0, 10.79, 17.93], [0.0, 6.17, 20.11], [2.18, 7.71, 20.11], [2.18, 9.25, 22.29], [0.0, 10.79, 22.29], [0.0, 6.18, 24.45], [2.18, 7.73, 24.5], [2.18, 9.2, 26.76], [0.01, 10.75, 26.59], [4.35, 6.63, 28.25], [2.17, 7.86, 29.07], [3.84, 3.94, 49.21], [3.11, 5.17, 49.21], [3.12, 5.16, 45.88], [3.85, 3.92, 45.88], [3.84, 3.94, 42.53], [3.11, 5.17, 42.53], [3.11, 5.17, 39.29], [3.85, 3.94, 39.29], [3.83, 3.95, 35.94], [3.1, 5.18, 35.94], [3.11, 5.19, 32.6], [3.84, 3.96, 32.59], [3.84, 6.4, 49.21], [3.11, 7.63, 49.21], [3.12, 7.62, 45.88], [3.85, 6.39, 45.88], [3.84, 6.41, 42.53], [3.11, 7.64, 42.53], [3.11, 7.64, 39.29], [3.85, 6.4, 39.29], [3.83, 6.41, 35.94], [3.1, 7.65, 35.95], [3.11, 7.66, 32.62], [3.84, 6.42, 32.62], [1.66, 5.17, 49.21], [0.93, 6.4, 49.21], [0.94, 6.39, 45.88], [1.67, 5.16, 45.88], [1.66, 5.17, 42.53], [0.93, 6.41, 42.53], [0.93, 6.4, 39.29], [1.67, 5.17, 39.29], [1.65, 5.18, 35.94], [0.92, 6.41, 35.95], [0.93, 6.42, 32.62], [1.66, 5.19, 32.59], [3.84, 8.87, 49.21], [3.11, 10.1, 49.21], [3.12, 10.09, 45.88], [3.85, 8.86, 45.88], [3.84, 8.87, 42.53], [3.11, 10.11, 42.53], [3.11, 10.1, 39.29], [3.85, 8.87, 39.29], [3.83, 8.88, 35.94], [3.1, 10.11, 35.94], [3.11, 10.12, 32.58], [3.84, 8.89, 32.6], [1.66, 7.63, 49.21], [0.93, 8.87, 49.21], [0.94, 8.86, 45.88], [1.67, 7.62, 45.88], [1.66, 7.64, 42.53], [0.93, 8.87, 42.53], [0.93, 8.87, 39.29], [1.67, 7.64, 39.29], [1.65, 7.65, 35.94], [0.92, 8.88, 35.94], [0.93, 8.89, 32.6], [1.66, 7.66, 32.65], [3.84, 11.33, 49.21], [3.11, 0.24, 49.21], [3.12, 0.23, 45.88], [3.85, 11.32, 45.88], [3.84, 11.34, 42.53], [3.11, 0.24, 42.53], [3.11, 0.24, 39.29], [3.85, 11.34, 39.29], [3.83, 11.35, 35.93], [3.1, 0.25, 35.94], [3.11, 0.26, 32.6], [3.84, 11.36, 32.57], [1.66, 10.1, 49.21], [0.93, 11.33, 49.21], [0.94, 11.32, 45.88], [1.67, 10.09, 45.88], [1.66, 10.11, 42.53], [0.93, 11.34, 42.53], [0.93, 11.34, 39.29], [1.67, 10.1, 39.29], [1.65, 10.11, 35.94], [0.92, 11.34, 35.94], [0.93, 11.36, 32.58], [1.66, 10.12, 32.57], [3.84, 1.47, 49.21], [3.11, 2.7, 49.21], [3.12, 2.69, 45.88], [3.85, 1.46, 45.88], [3.84, 1.47, 42.53], [3.11, 2.71, 42.53], [3.11, 2.71, 39.29], [3.85, 1.47, 39.29], [3.83, 1.48, 35.94], [3.1, 2.71, 35.94], [3.11, 2.73, 32.61], [3.84, 1.49, 32.62], [1.66, 0.24, 49.21], [0.93, 1.47, 49.21], [0.94, 1.46, 45.88], [1.67, 0.22, 45.88], [1.66, 0.24, 42.53], [0.93, 1.47, 42.53], [0.93, 1.47, 39.29], [1.67, 0.24, 39.29], [1.65, 0.25, 35.94], [0.92, 1.48, 35.94], [0.93, 1.49, 32.62], [1.66, 0.26, 32.6], [1.66, 2.7, 49.21], [0.93, 3.94, 49.21], [0.94, 3.92, 45.88], [1.67, 2.69, 45.88], [1.66, 2.71, 42.53], [0.93, 3.94, 42.53], [0.93, 3.94, 39.29], [1.67, 2.71, 39.29], [1.65, 2.71, 35.94], [0.92, 3.95, 35.94], [0.93, 3.96, 32.6], [1.66, 2.73, 32.63]], "relaxed_positions_A": [[4.35, 0.49, 7.6], [2.18, 1.73, 6.79], [2.18, 3.06, 9.12], [0.0, 4.61, 9.26], [4.36, 0.02, 11.42], [2.18, 1.57, 11.37], [2.18, 3.08, 13.58], [0.0, 4.62, 13.58], [0.0, 0.0, 15.75], [2.18, 1.54, 15.75], [2.18, 3.08, 17.93], [0.0, 4.62, 17.93], [0.0, 0.0, 20.11], [2.18, 1.54, 20.11], [2.18, 3.08, 22.29], [0.0, 4.62, 22.29], [-0.01, 0.01, 24.46], [2.17, 1.56, 24.5], [2.17, 3.05, 26.74], [-0.01, 4.61, 26.66], [-0.01, 0.47, 28.33], [2.17, 1.75, 29.1], [4.35, 6.65, 7.6], [2.18, 7.9, 6.79], [2.18, 9.22, 9.12], [0.0, 10.77, 9.26], [4.36, 6.19, 11.42], [2.18, 7.74, 11.37], [2.18, 9.25, 13.58], [0.0, 10.79, 13.58], [0.0, 6.17, 15.75], [2.18, 7.71, 15.75], [2.18, 9.25, 17.93], [0.0, 10.79, 17.93], [0.0, 6.17, 20.11], [2.18, 7.71, 20.11], [2.18, 9.25, 22.29], [0.0, 10.79, 22.29], [-0.0, 6.17, 24.47], [2.17, 7.72, 24.49], [2.17, 9.21, 26.74], [-0.01, 10.77, 26.64], [4.35, 6.65, 28.33], [2.17, 7.93, 29.1], [3.86, 3.94, 49.05], [3.12, 5.17, 49.05], [3.13, 5.16, 45.73], [3.86, 3.93, 45.73], [3.86, 3.94, 42.38], [3.12, 5.18, 42.38], [3.13, 5.18, 39.14], [3.86, 3.94, 39.13], [3.83, 3.95, 35.89], [3.09, 5.18, 35.89], [3.12, 5.19, 32.59], [3.86, 3.95, 32.6], [3.86, 6.41, 49.05], [3.12, 7.64, 49.05], [3.13, 7.63, 45.73], [3.86, 6.39, 45.73], [3.86, 6.41, 42.38], [3.12, 7.64, 42.38], [3.13, 7.64, 39.14], [3.86, 6.41, 39.13], [3.83, 6.42, 35.89], [3.09, 7.65, 35.89], [3.12, 7.65, 32.62], [3.86, 6.42, 32.6], [1.68, 5.17, 49.05], [0.94, 6.41, 49.05], [0.95, 6.39, 45.73], [1.68, 5.16, 45.73], [1.68, 5.18, 42.38], [0.94, 6.41, 42.38], [0.95, 6.41, 39.14], [1.68, 5.18, 39.13], [1.65, 5.19, 35.89], [0.91, 6.42, 35.89], [0.94, 6.42, 32.61], [1.68, 5.19, 32.59], [3.86, 8.87, 49.05], [3.12, 10.1, 49.05], [3.13, 10.09, 45.73], [3.86, 8.86, 45.73], [3.86, 8.88, 42.38], [3.12, 10.11, 42.38], [3.13, 10.11, 39.14], [3.86, 8.87, 39.13], [3.83, 8.88, 35.89], [3.09, 10.12, 35.88], [3.12, 10.12, 32.58], [3.85, 8.89, 32.61], [1.68, 7.64, 49.05], [0.94, 8.87, 49.05], [0.95, 8.86, 45.73], [1.68, 7.63, 45.73], [1.68, 7.64, 42.38], [0.94, 8.88, 42.38], [0.95, 8.87, 39.14], [1.68, 7.64, 39.13], [1.65, 7.65, 35.89], [0.91, 8.88, 35.89], [0.94, 8.89, 32.61], [1.68, 7.65, 32.64], [3.86, 11.34, 49.05], [3.12, 0.24, 49.05], [3.13, 0.23, 45.73], [3.86, 11.33, 45.73], [3.86, 11.34, 42.38], [3.12, 0.24, 42.38], [3.13, 0.24, 39.14], [3.86, 11.34, 39.13], [3.83, 11.35, 35.88], [3.09, 0.25, 35.88], [3.12, 0.26, 32.59], [3.85, 11.35, 32.56], [1.68, 10.1, 49.05], [0.94, 11.34, 49.05], [0.95, 11.33, 45.73], [1.68, 10.09, 45.73], [1.68, 10.11, 42.38], [0.94, 11.34, 42.38], [0.95, 11.34, 39.14], [1.68, 10.11, 39.13], [1.65, 10.12, 35.88], [0.91, 11.35, 35.88], [0.94, 11.35, 32.57], [1.68, 10.12, 32.58], [3.86, 1.47, 49.05], [3.12, 2.71, 49.05], [3.13, 2.7, 45.73], [3.86, 1.46, 45.73], [3.86, 1.48, 42.38], [3.12, 2.71, 42.38], [3.13, 2.71, 39.14], [3.86, 1.48, 39.13], [3.83, 1.49, 35.89], [3.09, 2.72, 35.89], [3.12, 2.72, 32.62], [3.86, 1.49, 32.61], [1.68, 0.24, 49.05], [0.94, 1.47, 49.05], [0.95, 1.46, 45.73], [1.68, 0.23, 45.73], [1.68, 0.24, 42.38], [0.94, 1.48, 42.38], [0.95, 1.48, 39.14], [1.68, 0.24, 39.13], [1.65, 0.25, 35.88], [0.91, 1.49, 35.89], [0.94, 1.49, 32.61], [1.68, 0.25, 32.59], [1.68, 2.71, 49.05], [0.94, 3.94, 49.05], [0.95, 3.93, 45.73], [1.68, 2.69, 45.73], [1.68, 2.71, 42.38], [0.94, 3.94, 42.38], [0.95, 3.94, 39.14], [1.68, 2.71, 39.13], [1.65, 2.72, 35.89], [0.91, 3.95, 35.89], [0.94, 3.95, 32.6], [1.67, 2.72, 32.64]], "largest_force_eV_per_A": 0.064}, "run_times": ["structure search with the learned potential PET-MAD and D3 (164 atoms): 601 s on 16 vCPUs (AMD EPYC).", "r²SCAN+rVV10 potentials and edges of a bulk crystal in our DFT code, 2 runs (2 to 4 atoms): 3 to 8 s each on 16 vCPUs (AMD EPYC).", "HSE06 band edges of a bulk crystal in our DFT code, 2 runs (2 to 4 atoms): 4 to 15 s each on 16 vCPUs (AMD EPYC).", "r²SCAN+rVV10 relaxation of a slab in our DFT code, 3 runs (44 to 164 atoms): 23 to 322 s each on 16 vCPUs (AMD EPYC).", "r²SCAN+rVV10 single point of a slab in our DFT code, 3 runs (44 to 164 atoms): 19 to 102 s each on 16 vCPUs (AMD EPYC)."]}